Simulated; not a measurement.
{"material": "Pnma LaAsTe(001) on R-3m CaCN₂(01-12)", "family": "junctions of semiconductors and insulators", "design": {"substrate": "CaCN2", "film": "LaAsTe", "fit": 1}, "method": "One abrupt interface between two stoichiometric slabs in vacuum, at 0 K, with the film strained to the substrate. Indices are on the axes of each space group's standard setting. Each crystal was relaxed beforehand in r²SCAN+rVV10 in VASP. The learned potential PET-MAD ranked its faces and endings, and with D3 chose the arrangement, and but for magnetic metals and some other magnets set the film's thinning and inner displacements and each slab's far face, which DFT holds as they are. r²SCAN+rVV10 in our DFT code (PAW, 480 eV, dipole correction) relaxed up to 6 Å on each side of the interface, and the same atoms of each slab alone, for up to three pairs of endings. The values are those of the pair with the highest work of separation less the cost of its two cuts, which is the potential's less what the bare slabs gain in DFT. Band edges are those of the unstrained bulk crystals in HSE06, plus any spin–orbit shift from r²SCAN in VASP, lined up by the atoms' potentials in each slab's middle, and followed to the interface along any field there.", "check_against_measurements": {"summary": "The valence offsets were compared with published measurements on 103 pairs, whatever face was measured, and the conduction offsets on 40, many of them derived from measured gaps. They were 0.91 and 0.93 eV off (root mean square). Half of the valence offsets were within 0.38 eV, but 19 missed by over 1 eV, and the worst by 3.9 eV. Sorted afterwards, those with a face that is said to be made neutral by a partly filled plane, or with a warning of a field, did no better than predicting no change, and those with a gap of over 6 eV were about 1.2 eV off. The work and the dipole are unchecked. About a fifth of the library was added after this comparison: most of its magnets, ordered alloys and semimetals, every crystal of over 24 atoms, and those with Pr, Nd or a noble gas.", "properties": {"valence offset": {"bar": "missed, with a mean error in a change of 0.92 eV, against a bar of 0.35 and 1.76 for predicting no change", "least_change_taken_as_resolved": "0.95 eV"}, "conduction offset": {"bar": "missed, with a mean error in a change of 0.70 eV, against a bar of 0.35 and 1.42 for predicting no change", "least_change_taken_as_resolved": "0.95 eV"}}}, "known_limit": "Our DFT code often warns that a k-mesh, which is shifted off Γ, lacks the crystal's symmetry. For 107 bulk crystals with that warning, the HSE06 gaps were within 0.1 eV of VASP's. Its effect on the slabs is untested.", "warnings": ["Spin–orbit coupling may close or invert LaAsTe's gap, which these edges don't allow for, so they may be out by a few tenths of an eV.", "Nothing tests how far the two crystals would react in time, or whether this interface could be grown. Other faces, endings or oxygen contents can give very different values."], "caution": "Some of these results are doubtful; see the notes after them.", "substrate": {"formula": "CaCN2", "space_group": "R-3m", "lattice_lengths_A": [3.667, 3.667, 14.834], "face": "(01-12)", "cells_in_the_ending": 1, "outer_planes_before_relaxing": "N, CaC at 0.5 Å, N at 1.0 Å, N at 2.9 Å", "on_the_relaxed_bare_face": "each element's outermost atom lies at a depth of 0.0 Å for N, 0.4 Å for C and 0.4 Å for Ca", "hse06_gap_eV": 4.85, "r2scan_rvv10_gap_without_spin_orbit_coupling_eV": 3.92, "spin_orbit_coupling_included": false, "bare_ionisation_energy_eV": 5.4, "bare_electron_affinity_eV": 0.55}, "film": {"formula": "LaAsTe", "space_group": "Pnma", "lattice_lengths_A": [7.898, 4.183, 10.36], "face": "(001)", "cells_in_the_ending": 1, "outer_planes_before_relaxing": "LaTe, As at 1.2 Å, As at 2.0 Å", "on_the_relaxed_bare_face": "each element's outermost atom lies at a depth of 0.0 Å for Te, 0.5 Å for La and 1.1 Å for As", "note": "The lattice lengths are the unstrained crystal's, and the bare levels the strained film's.", "hse06_gap_eV": 0.46, "r2scan_rvv10_gap_without_spin_orbit_coupling_eV": 0.27, "spin_orbit_coupling_included": true, "bare_ionisation_energy_eV": 4.2, "bare_electron_affinity_eV": 3.75}, "fit": "3 cells of LaAsTe(001) on 5 of CaCN₂(01-12), with [1-10] along [4-3-11], in 98.6 Å² and 230 atoms; the film is strained by +2.1% and −2.6% in the plane and +0.2% along its normal", "values": {"valence_offset_eV": 2.18, "conduction_offset_eV": -2.22, "work_of_separation_J_per_m2": 0.66, "shortest_distance_across_A": 2.59, "interface_dipole_eV": 0.98, "alignment": "straddling (type I), with the lower conduction edge in LaAsTe and the higher valence edge in LaAsTe"}, "standard_errors": {}, "definitions": {"valence_offset_eV": "The film's valence edge less the substrate's.", "conduction_offset_eV": "The film's conduction edge less the substrate's.", "work_of_separation_J_per_m2": "The energy to part the interface into two relaxed slabs, with the film still strained.", "shortest_distance_across_A": "The shortest distance between an atom of the substrate and one of the film.", "interface_dipole_eV": "How far joining raises the film's levels against the substrate's, from where a common vacuum level puts them."}, "search": ["the learned potential PET-MAD, with D3's dispersion, relaxed 32 placings, and has a work of separation of 0.78 J/m² for this one", "CaCN₂ ends, before relaxing and in one cell of its face, in N, CaC at 0.5 Å, N at 1.0 Å, N at 2.9 Å", "LaAsTe ends, before relaxing and in one cell of its face, in LaTe, As at 1.2 Å, As at 2.0 Å"], "other_endings": [], "bonding": "shortest distance across 2.59 Å (La–N, the film's atom first); contacts within 1.17 times their covalent radii and 0.7 Å of both atoms' shortest: La–N 4.1 per nm² at 2.59–2.93 Å, La–C 2.0 per nm² at 3.00–3.24 Å, Te–Ca 3.0 per nm² at 3.06–3.33 Å", "structure": {"cell_A": [[-7.334, 5.379, 0.0], [-3.667, -10.758, 0.0], [0.0, 0.0, 60.48]], "symbols": "N Ca C N N Ca C N N Ca C N N Ca C N N Ca C N N Ca C N N Ca C N N Ca C N N Ca C N N Ca C N N Ca C N N Ca C N N Ca C N N Ca C N N Ca C N N Ca C N N Ca C N N Ca C N N Ca C N N Ca C N N Ca C N N Ca C N N Ca C N N Ca C N N Ca C N N Ca C N N Ca C N N Ca C N N Ca C N N Ca C N N Ca C N N Ca C N N Ca C N N Ca C N N Ca C N La Te As As Te La La Te As As Te La La Te As As Te La La Te As As Te La La Te As As Te La La Te As As Te La La Te As As Te La La Te As As Te La La Te As As Te La La Te As As Te La La Te As As Te La La Te As As Te La La Te As As Te La La Te As As Te La La Te As As Te La", "substrate_atoms": 140, "positions_from_the_learned_potential_A": [[-5.5, -3.7, 7.84], [-7.33, -2.23, 8.28], [-5.5, -4.86, 8.2], [-5.5, -0.65, 8.59], [-7.33, -2.41, 10.68], [-5.5, -0.86, 11.1], [-7.33, -3.55, 11.14], [-3.67, -4.68, 11.6], [-5.5, -1.18, 13.56], [-7.33, -5.0, 14.04], [-5.5, -2.31, 14.04], [-5.5, -3.44, 14.53], [-7.33, -5.31, 16.48], [-5.5, -3.75, 16.96], [-7.33, -1.06, 16.96], [-3.67, -2.19, 17.44], [-5.5, -4.06, 19.4], [-7.33, -2.5, 19.88], [-5.5, -5.19, 19.88], [-5.5, -0.94, 20.36], [-7.31, -2.74, 22.39], [-5.49, -1.13, 22.83], [-7.39, -3.89, 22.81], [-3.63, -5.02, 23.17], [-5.5, -1.06, 25.49], [-7.31, -4.99, 25.63], [-5.52, -2.21, 25.89], [-5.54, -3.38, 26.31], [-5.5, 1.68, 7.84], [-7.33, 3.15, 8.28], [-5.5, 0.52, 8.2], [-9.16, -6.03, 8.59], [-7.33, 2.97, 10.68], [-9.17, -6.23, 11.1], [-7.33, 1.83, 11.14], [-3.67, 0.7, 11.6], [-9.17, -6.56, 13.56], [-7.33, 0.38, 14.04], [-5.5, 3.07, 14.04], [-5.5, 1.94, 14.53], [-7.33, 0.07, 16.48], [-5.5, 1.63, 16.96], [-7.33, 4.32, 16.96], [-7.33, -7.57, 17.44], [-5.5, 1.32, 19.4], [-7.33, 2.88, 19.88], [-5.5, 0.19, 19.88], [-9.17, -6.32, 20.36], [-7.37, 2.59, 22.3], [-9.18, -6.71, 22.77], [-7.37, 1.46, 22.78], [-3.56, 0.34, 23.36], [-9.36, -6.25, 26.08], [-7.38, 0.56, 25.71], [-5.63, 3.34, 25.69], [-5.54, 2.22, 25.23], [-1.83, -3.7, 7.84], [-3.66, -2.23, 8.28], [-1.83, -4.86, 8.2], [-1.83, -0.65, 8.59], [-3.67, -2.41, 10.68], [-1.83, -0.86, 11.1], [-3.67, -3.55, 11.14], [-7.33, 0.7, 11.6], [-1.83, -1.18, 13.56], [-3.67, -5.0, 14.04], [-1.83, -2.31, 14.04], [-1.83, -3.44, 14.53], [-3.67, -5.31, 16.48], [-1.83, -3.75, 16.96], [-3.67, -1.06, 16.96], [-7.33, 3.19, 17.44], [-1.83, -4.06, 19.4], [-3.67, -2.5, 19.88], [-1.83, -5.19, 19.88], [-1.83, -0.94, 20.36], [-3.71, -2.71, 22.34], [-1.84, -1.27, 22.74], [-3.67, -3.87, 22.74], [-7.36, 0.34, 23.27], [-1.86, -0.92, 26.36], [-3.62, -4.95, 25.58], [-1.86, -2.06, 25.83], [-1.88, -3.18, 25.36], [-5.5, -9.08, 7.84], [-7.33, -7.61, 8.28], [-1.83, 0.52, 8.2], [-5.5, -6.03, 8.59], [-7.33, -7.79, 10.68], [-5.5, -6.23, 11.1], [-3.67, 1.83, 11.14], [-3.67, -10.06, 11.6], [-5.5, -6.56, 13.56], [-3.67, 0.38, 14.04], [-5.5, -7.69, 14.04], [-5.5, -8.82, 14.53], [-3.67, 0.07, 16.48], [-5.5, -9.13, 16.96], [-7.33, -6.44, 16.96], [-3.67, -7.57, 17.44], [-1.83, 1.32, 19.4], [-7.33, -7.88, 19.88], [-1.83, 0.19, 19.88], [-5.5, -6.32, 20.36], [-3.62, 2.57, 22.35], [-5.5, -6.53, 22.75], [-3.58, 1.46, 22.85], [-3.67, -10.48, 23.24], [-5.45, -6.37, 25.16], [-3.76, 0.67, 25.79], [-5.51, -7.54, 25.52], [-5.56, -8.71, 25.83], [-9.17, -3.7, 7.84], [-3.66, -7.61, 8.28], [-9.16, -4.86, 8.2], [-9.16, -0.65, 8.59], [-3.67, -7.79, 10.68], [-9.17, -0.86, 11.1], [-3.67, -8.93, 11.14], [-7.33, -4.68, 11.6], [-9.17, -1.18, 13.56], [-3.67, -10.38, 14.04], [-9.17, -2.31, 14.04], [-9.17, -3.44, 14.53], [-3.67, -10.69, 16.48], [-9.17, -3.75, 16.96], [-3.67, -6.44, 16.96], [-7.33, -2.19, 17.44], [-9.17, -4.06, 19.4], [-3.67, -7.88, 19.88], [-9.17, -5.19, 19.88], [-9.17, -0.94, 20.36], [-3.66, -8.18, 22.39], [-9.15, -1.21, 22.84], [-3.67, -9.34, 22.79], [-7.47, -5.04, 23.25], [-9.11, -1.27, 25.47], [-3.74, -10.06, 25.55], [-9.09, -2.36, 26.04], [-9.07, -3.5, 26.53], [-6.28, -7.39, 52.05], [-9.09, -6.29, 52.64], [-8.55, -2.94, 51.44], [-3.62, 0.87, 50.48], [-6.71, -6.53, 49.12], [-9.65, -5.24, 49.38], [-4.13, 1.86, 47.3], [-8.47, -3.08, 47.25], [-9.11, -6.28, 46.09], [-6.68, -6.65, 45.27], [-3.65, 0.91, 44.12], [-7.99, -4.03, 44.07], [-6.16, -7.62, 42.1], [-9.15, -6.26, 42.06], [-8.51, -3.06, 40.9], [-3.61, 0.89, 40.08], [-6.64, -6.67, 38.92], [-9.63, -5.31, 38.88], [-4.13, 1.86, 36.91], [-8.47, -3.08, 36.87], [-9.11, -6.28, 35.71], [-6.68, -6.65, 34.89], [-3.65, 0.91, 33.73], [-7.99, -4.03, 33.69], [-6.16, -7.66, 31.61], [-9.13, -6.3, 31.73], [-8.55, -3.04, 30.49], [-3.59, 0.82, 29.55], [-6.66, -6.57, 28.5], [-9.52, -5.42, 28.56], [-2.61, -5.59, 52.05], [-5.43, -4.5, 52.64], [-4.88, -1.14, 51.44], [-3.62, -8.1, 50.48], [-3.04, -4.73, 49.12], [-5.98, -3.45, 49.38], [-4.13, -7.1, 47.3], [-4.8, -1.29, 47.25], [-5.44, -4.49, 46.09], [-3.01, -4.86, 45.27], [-3.65, -8.05, 44.12], [-4.32, -2.24, 44.07], [-2.49, -5.83, 42.1], [-5.48, -4.47, 42.06], [-4.84, -1.27, 40.9], [-3.61, -8.07, 40.08], [-2.97, -4.88, 38.92], [-5.96, -3.52, 38.88], [-4.13, -7.1, 36.91], [-4.8, -1.29, 36.87], [-5.44, -4.49, 35.71], [-3.01, -4.86, 34.89], [-3.65, -8.05, 33.73], [-4.32, -2.24, 33.69], [-2.49, -5.87, 31.67], [-5.44, -4.55, 31.83], [-4.84, -1.19, 30.49], [-3.62, -8.2, 29.58], [-2.99, -4.9, 28.6], [-5.9, -3.57, 28.79], [-6.28, 1.58, 52.05], [-1.76, -2.7, 52.64], [-1.21, 0.65, 51.44], [-7.28, -0.93, 50.48], [-6.71, 2.44, 49.12], [-2.31, -1.65, 49.38], [-7.79, 0.07, 47.3], [-1.14, 0.5, 47.25], [-1.77, -2.69, 46.09], [-6.68, 2.32, 45.27], [-7.31, -0.88, 44.12], [-0.66, -0.45, 44.07], [-6.16, 1.34, 42.1], [-1.82, -2.68, 42.06], [-1.18, 0.52, 40.9], [-7.28, -0.9, 40.08], [-6.64, 2.3, 38.92], [-2.3, -1.72, 38.88], [-7.79, 0.07, 36.91], [-1.14, 0.5, 36.87], [-1.77, -2.69, 35.71], [-6.68, 2.32, 34.89], [-7.31, -0.88, 33.73], [-0.66, -0.45, 33.69], [-6.16, 1.33, 31.66], [-1.78, -2.75, 31.82], [-1.15, 0.52, 30.48], [-7.31, -0.93, 29.59], [-6.65, 2.19, 28.56], [-2.17, -1.87, 28.72]], "relaxed_positions_A": [[-5.5, -3.7, 7.84], [-7.33, -2.23, 8.28], [-5.5, -4.86, 8.2], [-5.5, -0.65, 8.59], [-7.33, -2.41, 10.68], [-5.5, -0.86, 11.1], [-7.33, -3.55, 11.14], [-3.67, -4.68, 11.6], [-5.5, -1.18, 13.56], [-7.33, -5.0, 14.04], [-5.5, -2.31, 14.04], [-5.5, -3.44, 14.53], [-7.33, -5.31, 16.48], [-5.5, -3.75, 16.96], [-7.33, -1.06, 16.96], [-3.67, -2.19, 17.44], [-5.5, -4.06, 19.4], [-7.33, -2.5, 19.88], [-5.5, -5.19, 19.88], [-5.5, -0.94, 20.36], [-7.3, -2.76, 22.35], [-5.49, -1.13, 22.84], [-7.38, -3.92, 22.74], [-3.64, -5.05, 23.04], [-5.52, -1.03, 25.41], [-7.3, -4.99, 25.56], [-5.53, -2.2, 25.78], [-5.53, -3.38, 26.13], [-5.5, 1.68, 7.84], [-7.33, 3.15, 8.28], [-5.5, 0.52, 8.2], [-9.16, -6.03, 8.59], [-7.33, 2.97, 10.68], [-9.17, -6.23, 11.1], [-7.33, 1.83, 11.14], [-3.67, 0.7, 11.6], [-9.17, -6.56, 13.56], [-7.33, 0.38, 14.04], [-5.5, 3.07, 14.04], [-5.5, 1.94, 14.53], [-7.33, 0.07, 16.48], [-5.5, 1.63, 16.96], [-7.33, 4.32, 16.96], [-7.33, -7.57, 17.44], [-5.5, 1.32, 19.4], [-7.33, 2.88, 19.88], [-5.5, 0.19, 19.88], [-9.17, -6.32, 20.36], [-7.37, 2.58, 22.25], [-9.19, -6.75, 22.82], [-7.38, 1.44, 22.71], [-3.56, 0.31, 23.32], [-9.35, -6.26, 25.85], [-7.41, 0.57, 25.66], [-5.63, 3.31, 25.51], [-5.57, 2.17, 25.07], [-1.83, -3.7, 7.84], [-3.66, -2.23, 8.28], [-1.83, -4.86, 8.2], [-1.83, -0.65, 8.59], [-3.67, -2.41, 10.68], [-1.83, -0.86, 11.1], [-3.67, -3.55, 11.14], [-7.33, 0.7, 11.6], [-1.83, -1.18, 13.56], [-3.67, -5.0, 14.04], [-1.83, -2.31, 14.04], [-1.83, -3.44, 14.53], [-3.67, -5.31, 16.48], [-1.83, -3.75, 16.96], [-3.67, -1.06, 16.96], [-7.33, 3.19, 17.44], [-1.83, -4.06, 19.4], [-3.67, -2.5, 19.88], [-1.83, -5.19, 19.88], [-1.83, -0.94, 20.36], [-3.74, -2.72, 22.3], [-1.86, -1.31, 22.79], [-3.69, -3.89, 22.66], [-7.38, 0.32, 23.19], [-1.9, -0.93, 26.21], [-3.61, -4.91, 25.49], [-1.88, -2.05, 25.65], [-1.87, -3.15, 25.12], [-5.5, -9.08, 7.84], [-7.33, -7.61, 8.28], [-1.83, 0.52, 8.2], [-5.5, -6.03, 8.59], [-7.33, -7.79, 10.68], [-5.5, -6.23, 11.1], [-3.67, 1.83, 11.14], [-3.67, -10.06, 11.6], [-5.5, -6.56, 13.56], [-3.67, 0.38, 14.04], [-5.5, -7.69, 14.04], [-5.5, -8.82, 14.53], [-3.67, 0.07, 16.48], [-5.5, -9.13, 16.96], [-7.33, -6.44, 16.96], [-3.67, -7.57, 17.44], [-1.83, 1.32, 19.4], [-7.33, -7.88, 19.88], [-1.83, 0.19, 19.88], [-5.5, -6.32, 20.36], [-3.63, 2.55, 22.31], [-5.51, -6.58, 22.72], [-3.59, 1.43, 22.81], [-3.69, -10.51, 23.19], [-5.42, -6.35, 25.09], [-3.8, 0.69, 25.84], [-5.51, -7.55, 25.37], [-5.6, -8.73, 25.61], [-9.17, -3.7, 7.84], [-3.66, -7.61, 8.28], [-9.16, -4.86, 8.2], [-9.16, -0.65, 8.59], [-3.67, -7.79, 10.68], [-9.17, -0.86, 11.1], [-3.67, -8.93, 11.14], [-7.33, -4.68, 11.6], [-9.17, -1.18, 13.56], [-3.67, -10.38, 14.04], [-9.17, -2.31, 14.04], [-9.17, -3.44, 14.53], [-3.67, -10.69, 16.48], [-9.17, -3.75, 16.96], [-3.67, -6.44, 16.96], [-7.33, -2.19, 17.44], [-9.17, -4.06, 19.4], [-3.67, -7.88, 19.88], [-9.17, -5.19, 19.88], [-9.17, -0.94, 20.36], [-3.66, -8.21, 22.33], [-9.16, -1.24, 22.82], [-3.68, -9.36, 22.74], [-7.46, -5.08, 23.15], [-9.13, -1.25, 25.32], [-3.76, -10.08, 25.52], [-9.1, -2.36, 25.86], [-9.08, -3.49, 26.34], [-6.21, -7.38, 51.95], [-9.02, -6.29, 52.54], [-8.47, -2.94, 51.33], [-3.54, 0.87, 50.38], [-6.63, -6.53, 49.01], [-9.57, -5.24, 49.27], [-4.05, 1.86, 47.19], [-8.4, -3.08, 47.14], [-9.03, -6.28, 45.99], [-6.61, -6.65, 45.17], [-3.57, 0.91, 44.01], [-7.92, -4.03, 43.96], [-6.08, -7.62, 42.0], [-9.08, -6.26, 41.95], [-8.44, -3.06, 40.8], [-3.53, 0.89, 39.98], [-6.57, -6.67, 38.82], [-9.55, -5.31, 38.77], [-4.05, 1.86, 36.81], [-8.4, -3.08, 36.76], [-9.03, -6.28, 35.6], [-6.61, -6.65, 34.78], [-3.57, 0.91, 33.63], [-7.92, -4.03, 33.58], [-6.08, -7.65, 31.55], [-9.05, -6.31, 31.62], [-8.45, -3.05, 30.41], [-3.52, 0.85, 29.44], [-6.59, -6.57, 28.39], [-9.44, -5.42, 28.51], [-2.54, -5.59, 51.95], [-5.35, -4.49, 52.54], [-4.81, -1.14, 51.33], [-3.54, -8.1, 50.38], [-2.97, -4.73, 49.01], [-5.91, -3.45, 49.27], [-4.05, -7.1, 47.19], [-4.73, -1.29, 47.14], [-5.37, -4.49, 45.99], [-2.94, -4.86, 45.17], [-3.57, -8.05, 44.01], [-4.25, -2.24, 43.96], [-2.42, -5.83, 42.0], [-5.41, -4.47, 41.95], [-4.77, -1.27, 40.8], [-3.53, -8.07, 39.98], [-2.9, -4.87, 38.82], [-5.89, -3.51, 38.77], [-4.05, -7.1, 36.81], [-4.73, -1.29, 36.76], [-5.37, -4.49, 35.6], [-2.94, -4.86, 34.78], [-3.57, -8.05, 33.63], [-4.25, -2.24, 33.58], [-2.4, -5.86, 31.6], [-5.36, -4.55, 31.7], [-4.74, -1.2, 30.39], [-3.53, -8.15, 29.48], [-2.88, -4.89, 28.47], [-5.81, -3.58, 28.7], [-6.21, 1.58, 51.95], [-1.69, -2.7, 52.54], [-1.14, 0.65, 51.33], [-7.21, -0.93, 50.38], [-6.63, 2.44, 49.01], [-2.24, -1.65, 49.27], [-7.72, 0.07, 47.19], [-1.06, 0.5, 47.14], [-1.7, -2.69, 45.99], [-6.61, 2.32, 45.17], [-7.24, -0.88, 44.01], [-0.58, -0.45, 43.96], [-6.08, 1.34, 42.0], [-1.74, -2.67, 41.95], [-1.1, 0.52, 40.8], [-7.2, -0.9, 39.98], [-6.57, 2.3, 38.82], [-2.22, -1.72, 38.77], [-7.72, 0.07, 36.81], [-1.06, 0.5, 36.76], [-1.7, -2.69, 35.6], [-6.61, 2.32, 34.78], [-7.24, -0.88, 33.63], [-0.58, -0.45, 33.58], [-6.08, 1.33, 31.58], [-1.7, -2.76, 31.7], [-1.06, 0.52, 30.39], [-7.22, -0.9, 29.49], [-6.54, 2.2, 28.43], [-2.08, -1.87, 28.65]], "largest_force_eV_per_A": 0.247}, "notes_on_the_results": {"warnings": ["The joined cell has rearranged, moving an atom of N in CaCN₂ by 1.3 Å, and another search could end elsewhere."]}, "run_times": ["structure search with the learned potential PET-MAD and D3 (230 atoms): 912 s on 16 vCPUs (AMD EPYC).", "r²SCAN+rVV10 potentials and edges of a bulk crystal in our DFT code, 2 runs (4 to 12 atoms): 5 to 10 s each on 16 vCPUs (AMD EPYC, Intel Xeon).", "HSE06 band edges of a bulk crystal in our DFT code, 2 runs (4 to 12 atoms): 8 to 24 s each on 16 vCPUs (AMD EPYC, Intel Xeon).", "r²SCAN+rVV10 relaxation of a slab in our DFT code, 3 runs (90 to 230 atoms): 105 to 1,957 s each on 16 vCPUs (AMD EPYC).", "r²SCAN+rVV10 single point of a slab in our DFT code, 3 runs (90 to 230 atoms): 67 to 449 s each on 16 vCPUs (AMD EPYC, Intel Xeon)."]}